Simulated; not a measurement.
{"series": "Paramagnetic pairs with a vacancy of O in α-Al₂O₃, at the charge -2", "what_changes": "its partner (a small v is a vacancy)", "about": "These values are gathered from the members' own records, and the series may have further members that aren't given here. A pair of members is compared in the methods that have both. The methods disagree on it if two put it in opposite orders, each by more than any stated margin, and it's otherwise too close to tell if one is within that margin. Signs are counted likewise. A percentage is null where the mean size is within the margin. Agreement between methods doesn't show that they're right.", "quantities": [{"quantity": "the principal hyperfine coupling of ²⁷Al, for the shell and along the axis where it's largest in HSE06, in MHz", "methods_and_checks": ["These are calculated by DFT in VASP, in HSE06, a dielectric-dependent PBE0, r²SCAN and PBEsol, all at HSE06's static structure, with no spin–orbit coupling. Even in the hybrids, a small isotropic part can be off by tens of per cent or more for that reason, as each record's tests on radicals show. Each cell has one k-point. For the same spin density a coupling goes as 1/S. Against measured couplings, HSE06's median error in size was 7% for nuclei other than transition-metal guests' own, which passed our check, and 39% for those, which missed it: d³ and d⁵ ions were too small, and the d⁷ and d⁸ ions of Co, Ni and Cu too large."], "members": [{"member": "Ge_Al, S = 1/2", "HSE06": 111.0, "DD-PBE0": 110.0, "r²SCAN": 115.0, "PBEsol": 116.0}, {"member": "Hf_Al, S = 1/2", "HSE06": 318.0, "DD-PBE0": 316.0, "r²SCAN": 309.0, "PBEsol": 334.0}, {"member": "Si_Al, S = 1/2", "HSE06": 122.0, "DD-PBE0": 121.0, "r²SCAN": 123.0, "PBEsol": 121.0}], "agreement": {"margin": 1.0, "all methods": {"on_each_member's_sign": {"agree": 3, "disagree": 0}, "on_each_pair's_order": {"agree": 3, "disagree": 0}}, "DD-PBE0 against HSE06": {"on_each_member's_sign": {"agree": 3, "disagree": 0}, "on_each_pair's_order": {"agree": 3, "disagree": 0}, "mean_difference": -1.33, "mean_absolute_difference_as_percent_of_the_mean_size": 0.7, "mean_absolute_difference_in_changes_between_members_as_percent_of_their_mean_size": 0.5}, "r²SCAN against HSE06": {"on_each_member's_sign": {"agree": 3, "disagree": 0}, "on_each_pair's_order": {"agree": 3, "disagree": 0}, "mean_difference": -1.33, "mean_absolute_difference_as_percent_of_the_mean_size": 2.5, "mean_absolute_difference_in_changes_between_members_as_percent_of_their_mean_size": 6.3}, "PBEsol against HSE06": {"on_each_member's_sign": {"agree": 3, "disagree": 0}, "on_each_pair's_order": {"agree": 3, "disagree": 0}, "mean_difference": 6.67, "mean_absolute_difference_as_percent_of_the_mean_size": 4.0, "mean_absolute_difference_in_changes_between_members_as_percent_of_their_mean_size": 8.2}}}, {"quantity": "the principal hyperfine coupling of ¹⁷O, for the shell and along the axis where it's largest in HSE06, in MHz", "methods_and_checks": ["These are calculated by DFT in VASP, in HSE06, a dielectric-dependent PBE0, r²SCAN and PBEsol, all at HSE06's static structure, with no spin–orbit coupling. Even in the hybrids, a small isotropic part can be off by tens of per cent or more for that reason, as each record's tests on radicals show. Each cell has one k-point. For the same spin density a coupling goes as 1/S. Against measured couplings, HSE06's median error in size was 7% for nuclei other than transition-metal guests' own, which passed our check, and 39% for those, which missed it: d³ and d⁵ ions were too small, and the d⁷ and d⁸ ions of Co, Ni and Cu too large."], "members": [{"member": "Ge_Al, S = 1/2", "HSE06": -115.0, "DD-PBE0": -117.0, "r²SCAN": -122.0, "PBEsol": -109.0}, {"member": "Hf_Al, S = 1/2", "HSE06": -57.4, "DD-PBE0": -57.4, "r²SCAN": -61.4, "PBEsol": -58.1}, {"member": "Si_Al, S = 1/2", "HSE06": -104.0, "DD-PBE0": -105.0, "r²SCAN": -109.0, "PBEsol": -98.7}], "agreement": {"margin": 1.0, "all methods": {"on_each_member's_sign": {"agree": 3, "disagree": 0}, "on_each_pair's_order": {"agree": 3, "disagree": 0}}, "DD-PBE0 against HSE06": {"on_each_member's_sign": {"agree": 3, "disagree": 0}, "on_each_pair's_order": {"agree": 3, "disagree": 0}, "mean_difference": -1.0, "mean_absolute_difference_as_percent_of_the_mean_size": 1.1, "mean_absolute_difference_in_changes_between_members_as_percent_of_their_mean_size": 3.5}, "r²SCAN against HSE06": {"on_each_member's_sign": {"agree": 3, "disagree": 0}, "on_each_pair's_order": {"agree": 3, "disagree": 0}, "mean_difference": -5.33, "mean_absolute_difference_as_percent_of_the_mean_size": 5.8, "mean_absolute_difference_in_changes_between_members_as_percent_of_their_mean_size": 5.2}, "PBEsol against HSE06": {"on_each_member's_sign": {"agree": 3, "disagree": 0}, "on_each_pair's_order": {"agree": 3, "disagree": 0}, "mean_difference": 3.53, "mean_absolute_difference_as_percent_of_the_mean_size": 4.3, "mean_absolute_difference_in_changes_between_members_as_percent_of_their_mean_size": 11.6}}}]}